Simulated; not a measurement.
{"subject": "Diffusion of Cl in place of Si, with one Si vacancy, along the (112)[1-10] symmetric tilt boundary of WSi2 (C11b)", "series": ["Vacancies, alone or with a guest, diffusing along the (112)[1-10] symmetric tilt boundary of WSi2 (C11b), in which the moving element changes", "Diffusion of Cl in place of Si, with one Si vacancy, along grain boundaries of WSi2 (C11b), in which the boundary changes"], "method": "Plane-wave PAW r²SCAN, at a cutoff of 360 eV, with no spin–orbit coupling, zero-point energy, tunnelling or entropy. The periodic cell has 168 sites and one defect, 9.1 Å from its images. Its size is fixed, as are the atoms at its second boundary, 14.1 Å away. The perfect crystal's cell has 81 sites, and meshes that are about as dense. A learned potential proposed the defect's forms and the hops between them, some of several atoms at once, within about 4.5 Å of the boundary. An optimiser of ours then relaxed on r²SCAN's forces the forms that might be lowest, and the forms and saddles of the lowest routes, aiming at 0.03 eV/Å, on 5 k-points and with a Gaussian smearing of 0.25 eV. Those runs had no spin. Hops in which atoms pass from site to site in a ring round the cell, or that take an antisite about half its width from the rest of the defect, were left out. Each relaxed hop was traced from end to end, in steps that move no atom by more than about 1 Å, so a short one may have no points but its ends and its top. No frequencies were calculated. Each energy is a single point on 24 k-points, with a search for lower electronic states, extrapolated from a smearing of 0.15 eV. There the program solves a few k-points and interpolates to the rest, and the search's trials take a coarser mesh. The other methods are such single points on r²SCAN's deciding structures, on 24 k-points, scaled to their own volume of WSi2: PBEsol (390 eV, lengths × 0.9988) and RPBE (390 eV, lengths × 1.011). Lengths, charges and moments are r²SCAN's. A route is a chain of hops that carries Cl on without end, at least partly along the named direction, and its migration barrier is its highest point over that defect's lowest form. A guest and its vacancy or extra atom travel together, within about half the cell's width, so routes on which they part are left out. Of the host's atoms only Si was sent from site to site, so forms and routes with antisites weren't sought, though any that turned up count. They could raise or lower the barrier. Each migration barrier counts from the lowest state in its own cell, so where the boundary binds the mover it can have a higher one than the crystal and still carry more.", "known_errors": "In random cases without a gap, a second search, twice as hard and on another potential, changed the easiest direction's value by 0.03 eV on average (2% of the mean value), and by over 0.1 eV in 4 of 32, and the other direction's by 0.02 eV on average (1% of the mean value), and by over 0.1 eV in 3 of 32. In tests, mostly of metals' grain boundaries, a new search in a cell of about twice the area changed the easiest direction's value by 0.15 eV on average (8% of the mean value), and by over 0.1 eV in 7 of 12, and the other direction's by 0.13 eV on average (6% of the mean value), and by over 0.1 eV in 3 of 11. One ordered boundary or interface at 0 K isn't a real one, which is more disordered and has many routes. In MoSi2 and WSi2 a defect's energy can converge slowly with the cell's size. So a weak binding's sign may differ at a lower coverage. For Si sites at this twin the two cells' errors mostly cancel, so the perfect crystal's usual cell is kept. ", "lab_check": "Too few measurements could be compared to pass or fail our migration barriers in conducting compounds. The mean error of r²SCAN was 1.56 eV for 3 loosely measured activation energies of guests in films of TiN (205% of their size, with all of ours too high). Such measurements disagree widely, and a film may have open gaps between its grains.", "clean_boundary": {"method": "r²SCAN", "crystal": "C11b", "disorientation_deg": 60.27, "energy_J_m2": 1.663, "excess_volume_A": 0.39, "work_of_separation_J_m2": 3.43, "roomiest_hole_radius_A": 2.3, "roomiest_hole_radius_in_the_bulk_A": 1.74, "repeat_in_coincidence_cells": 1, "found_by": "A search of 8,055 trials on interatomic potentials, ranked by the learned PET-MAD, varied the grains' slide, the boundary's number of atoms and its repeat, at the crystal's composition. r²SCAN relaxed the lowest candidates, and this is the lowest of those that ended soundly, or the simplest that ties with it. Another form lies within 3% of its energy."}, "in_the_perfect_crystal": [{"defect": "Cl in place of Si, with one Si vacancy", "searched": {"PET-MAD": {"starts": 42, "forms": 11, "paths": 21}, "r²SCAN": {"forms": 3, "paths": 2}}, "forms": [{"form": "A", "Cl": {"neighbours_A": {"W": [2.42, 2.42, 2.42, 2.42]}, "next_atom_beyond_those_A": 3.1, "Voronoi_volume_A3": 17.0, "from_the_nearest_Si_site_A": 0.84, "Bader_charge_e": -0.74}, "emptiest_Si_site_before_it_was_emptied": {"neighbours_A": {"Si": [2.58, 2.63, 2.63, 2.63, 2.63, 3.21, 3.21, 3.21, 3.21], "W": [2.61, 2.61, 2.61, 2.61, 2.61]}, "next_atom_beyond_those_A": 4.12, "Voronoi_volume_A3": 13.4}, "nearest_atom_to_that_site_now_A": 1.73, "Cl_to_that_A": 1.73, "over_the_lowest_form_eV": {"r²SCAN": 0.0}}, {"form": "B", "Cl": {"neighbours_A": {"W": [2.43, 2.45, 2.57, 2.98], "Si": [2.52, 2.74, 2.87, 2.88, 2.93]}, "next_atom_beyond_those_A": 3.06, "Voronoi_volume_A3": 16.1, "from_the_nearest_Si_site_A": 0.5, "Bader_charge_e": -0.71}, "emptiest_Si_site_before_it_was_emptied": {"neighbours_A": {"Si": [2.58, 2.63, 2.63, 2.63, 2.63, 3.21, 3.21, 3.21, 3.21], "W": [2.61, 2.61, 2.61, 2.61, 2.61]}, "next_atom_beyond_those_A": 4.12, "Voronoi_volume_A3": 13.4}, "nearest_atom_to_that_site_now_A": 2.16, "Cl_to_that_A": 2.16, "over_the_lowest_form_eV": {"r²SCAN": 0.22}}, {"form": "C", "Cl": {"neighbours_A": {"W": [2.48, 2.48, 2.54, 2.9, 2.9], "Si": [2.56, 2.56, 2.73, 2.84, 2.84]}, "next_atom_beyond_those_A": 3.22, "Voronoi_volume_A3": 14.5, "from_the_nearest_Si_site_A": 0.3, "Bader_charge_e": -0.75}, "emptiest_Si_site_before_it_was_emptied": {"neighbours_A": {"Si": [2.58, 2.63, 2.63, 2.63, 2.63, 3.21, 3.21, 3.21, 3.21], "W": [2.61, 2.61, 2.61, 2.61, 2.61]}, "next_atom_beyond_those_A": 4.12, "Voronoi_volume_A3": 13.4}, "nearest_atom_to_that_site_now_A": 2.44, "Cl_to_that_A": 2.92, "over_the_lowest_form_eV": {"r²SCAN": 1.06}}], "main_hops": [{"hop": 1, "between_forms": ["B", "B"], "atoms_that_move_A": [["Cl", 1.72]], "Cl_at_the_top": {"neighbours_A": {"W": [2.32, 2.32], "Si": [2.69, 2.69, 2.7, 2.7]}, "next_atom_beyond_those_A": 3.27, "Voronoi_volume_A3": 17.2, "Bader_charge_e": -0.73}, "top_over_its_two_ends_eV": {"r²SCAN": [0.71, 0.71]}, "top_over_the_lowest_form_eV": {"r²SCAN": 0.93}}, {"hop": 2, "between_forms": ["B", "C"], "atoms_that_move_A": [["Si", 2.53]], "Si_at_the_top": {"neighbours_A": {"Si": [2.32, 2.45], "W": [2.38, 2.47, 2.58], "Cl": [2.65]}, "next_atom_beyond_those_A": 2.99, "Voronoi_volume_A3": 15.8, "Bader_charge_e": 0.07}, "top_over_its_two_ends_eV": {"r²SCAN": [1.34, 0.51]}, "top_over_the_lowest_form_eV": {"r²SCAN": 1.56}}], "lowest_route_in_any_direction": {"hops_in_a_repeat": 10, "repeat_A": 4.54, "highest_hop": 2, "migration_barrier_eV": {"r²SCAN": 1.56, "PBEsol": 1.37, "RPBE": 1.36}}}], "at_the_boundary": [{"defect": "Cl in place of Si, with one Si vacancy", "searched": {"PET-MAD": {"starts": 96, "forms": 115, "paths": 684}, "r²SCAN": {"forms": 33, "paths": 35, "further_tops_looked_at": 51}}, "forms": [{"form": "A", "Cl": {"height_A": 0.0, "neighbours_A": {"W": [2.52, 2.52, 2.63, 2.63]}, "next_atom_beyond_those_A": 3.26, "Voronoi_volume_A3": 19.8, "from_the_nearest_Si_site_A": 1.38}, "emptiest_Si_site_before_it_was_emptied": {"height_A": 1.12, "neighbours_A": {"Si": [2.24, 2.44, 2.61, 2.61, 3.0, 3.0], "W": [2.46, 2.56, 2.73, 2.73]}, "next_atom_beyond_those_A": 3.58, "Voronoi_volume_A3": 14.0}, "nearest_atom_to_that_site_now_A": 1.38, "Cl_to_that_A": 1.38, "over_the_lowest_form_eV": {"r²SCAN": 0.0}}, {"form": "B", "Cl": {"height_A": 0.43, "neighbours_A": {"W": [2.41, 2.41, 2.6]}, "next_atom_beyond_those_A": 2.9, "Voronoi_volume_A3": 18.3, "from_the_nearest_Si_site_A": 0.73}, "emptiest_Si_site_before_it_was_emptied": {"height_A": 1.12, "neighbours_A": {"Si": [2.24, 2.44, 2.61, 2.61, 3.0, 3.0], "W": [2.46, 2.56, 2.73, 2.73]}, "next_atom_beyond_those_A": 3.58, "Voronoi_volume_A3": 14.0}, "nearest_atom_to_that_site_now_A": 1.57, "Cl_to_that_A": 1.57, "host_atoms_well_off_their_sites": 2, "over_the_lowest_form_eV": {"r²SCAN": 0.64}}, {"form": "C", "Cl": {"height_A": 0.93, "neighbours_A": {"Si": [2.19], "W": [2.36, 2.47]}, "next_atom_beyond_those_A": 2.73, "Voronoi_volume_A3": 17.5, "from_the_nearest_Si_site_A": 0.84}, "emptiest_Si_site_before_it_was_emptied": {"height_A": 1.34, "neighbours_A": {"W": [2.59, 2.64, 2.64, 2.66, 2.76], "Si": [2.6, 2.61, 2.61, 2.68, 2.74]}, "next_atom_beyond_those_A": 3.4, "Voronoi_volume_A3": 14.6}, "nearest_atom_to_that_site_now_A": 1.85, "Cl_to_that_A": 1.85, "host_atoms_well_off_their_sites": 2, "over_the_lowest_form_eV": {"r²SCAN": 1.34}}, {"form": "D", "Cl": {"height_A": 0.06, "neighbours_A": {"Si": [2.22, 2.72, 2.72, 2.78, 2.79], "W": [2.38, 2.41]}, "next_atom_beyond_those_A": 3.3, "Voronoi_volume_A3": 15.4, "from_the_nearest_Si_site_A": 1.49, "Bader_charge_e": -0.88}, "emptiest_Si_site_before_it_was_emptied": {"height_A": 3.56, "neighbours_A": {"Si": [2.44, 2.56, 2.56, 2.65, 2.65], "W": [2.55, 2.6, 2.6, 2.62, 2.63]}, "next_atom_beyond_those_A": 3.15, "Voronoi_volume_A3": 13.0}, "nearest_atom_to_that_site_now_A": 2.05, "Cl_to_that_A": 5.04, "host_atoms_well_off_their_sites": 1, "over_the_lowest_form_eV": {"r²SCAN": 2.06}}, {"form": "E", "Cl": {"height_A": 0.02, "neighbours_A": {"Si": [2.22, 2.71, 2.75, 2.77, 2.8], "W": [2.42, 2.44]}, "next_atom_beyond_those_A": 3.3, "Voronoi_volume_A3": 15.5, "from_the_nearest_Si_site_A": 1.57}, "emptiest_Si_site_before_it_was_emptied": {"height_A": 2.76, "neighbours_A": {"W": [2.6, 2.6, 2.61, 2.63, 2.76], "Si": [2.6, 2.65, 2.65, 2.66, 2.74, 3.0, 3.0, 3.23, 3.23]}, "next_atom_beyond_those_A": 4.11, "Voronoi_volume_A3": 13.7}, "nearest_atom_to_that_site_now_A": 2.44, "Cl_to_that_A": 4.27, "host_atoms_well_off_their_sites": 1, "over_the_lowest_form_eV": {"r²SCAN": 2.44}}], "main_hops": [{"hop": 1, "between_forms": ["C", "B"], "atoms_that_move_A": [["Si", 2.53], ["Si", 2.31], ["Si", 2.02], ["Cl", 1.12]], "Cl_at_the_top": {"height_A": 0.82, "neighbours_A": {"W": [2.4, 2.58, 2.76, 3.03], "Si": [2.64, 2.75, 2.82, 3.03]}, "next_atom_beyond_those_A": 3.12, "Voronoi_volume_A3": 17.5}, "top_over_its_two_ends_eV": {"r²SCAN": [0.62, 1.31]}, "top_over_the_lowest_form_eV": {"r²SCAN": 1.96}}, {"hop": 2, "between_forms": ["B", "A"], "atoms_that_move_A": [["Si", 1.91], ["Si", 1.4]], "Si_at_the_top": {"height_A": 0.61, "neighbours_A": {"Si": [2.17, 2.38, 2.8], "W": [2.32, 2.56]}, "next_atom_beyond_those_A": 2.88, "Voronoi_volume_A3": 15.4}, "top_over_its_two_ends_eV": {"r²SCAN": [1.34, 1.99]}, "top_over_the_lowest_form_eV": {"r²SCAN": 1.99}}, {"hop": 3, "between_forms": ["D", "E"], "atoms_that_move_A": [["Si", 2.44]], "Si_at_the_top": {"height_A": 3.49, "neighbours_A": {"Si": [2.36, 2.45, 2.49], "W": [2.37, 2.45]}, "next_atom_beyond_those_A": 2.8, "Voronoi_volume_A3": 16.0, "Bader_charge_e": 0.04}, "top_over_its_two_ends_eV": {"r²SCAN": [0.86, 0.48]}, "top_over_the_lowest_form_eV": {"r²SCAN": 2.92}}], "lowest_route_along_[1-10]": {"hops_in_a_repeat": 16, "repeat_A": {"[1-10]": 4.54, "[11-1]": 0.0}, "highest_hop": 2, "migration_barrier_eV": {"r²SCAN": 1.99, "PBEsol": 1.9, "RPBE": 1.8}}, "lowest_route_along_[11-1]": {"hops_in_a_repeat": 13, "repeat_A": {"[1-10]": 0.0, "[11-1]": 4.52}, "highest_hop": 3, "migration_barrier_eV": {"r²SCAN": 2.92, "PBEsol": 2.7, "RPBE": 2.62}}}], "result": {"in the perfect crystal": {"migration_barrier_eV": {"r²SCAN": 1.56, "PBEsol": 1.37, "RPBE": 1.36}}, "along [1-10]": {"migration_barrier_eV": {"r²SCAN": 1.99, "PBEsol": 1.9, "RPBE": 1.8}}, "along [11-1]": {"migration_barrier_eV": {"r²SCAN": 2.92, "PBEsol": 2.7, "RPBE": 2.62}}, "segregation_energy_eV_negative_if_bound": {"r²SCAN": -2.42, "PBEsol": -2.34, "RPBE": -2.23}, "easiest_top_over_the_lowest_state_in_the_perfect_crystal_eV": {"r²SCAN": -0.44, "PBEsol": -0.44, "RPBE": -0.43}, "easiest_direction_less_the_perfect_crystal_eV": {"r²SCAN": 0.42, "PBEsol": 0.54, "RPBE": 0.44}, "agreement": "The methods agree on the sign. In r²SCAN, PBEsol and RPBE the migration barrier is higher along the boundary. They span 0.12 eV, or 22% of the largest.", "with_the_segregation_energy_counted": {"about": "That difference plus the segregation energy is the change in the activation energy of the flux that this defect carries, while it's dilute and in equilibrium with the perfect crystal. A strongly bound one soon fills its sites, and then gains less. Another defect may carry more.", "easiest_direction_less_the_perfect_crystal_eV": {"r²SCAN": -2.0, "PBEsol": -1.81, "RPBE": -1.79}, "agreement": "The methods agree on the sign. In r²SCAN, PBEsol and RPBE that flux has a lower activation energy along the boundary. They span 0.21 eV, or 10% of the largest."}, "log10_rates": {"about": "The common logarithm of (kT/h) exp(−E/kT), per second, with that migration barrier as E. The prefactor is assumed, and entropies and correlation are left out, so it may be off by a few powers of ten. It's for a defect that is already there.", "at_100_C": {"easiest direction": {"r²SCAN": -14.0, "PBEsol": -12.8, "RPBE": -11.4, "spread": 2.6}, "perfect crystal": {"r²SCAN": -8.2, "PBEsol": -5.6, "RPBE": -5.5, "spread": 2.7}}, "at_400_C": {"easiest direction": {"r²SCAN": -1.8, "PBEsol": -1.1, "RPBE": -0.3, "spread": 1.5}, "perfect crystal": {"r²SCAN": 1.5, "PBEsol": 2.9, "RPBE": 3.0, "spread": 1.5}}}}, "structures": {"of": "Cl in place of Si, with one Si vacancy, at the boundary, relaxed in r²SCAN", "cell_A": [[9.0838, 0.0, 0.0], [4.5419, 9.0292, 0.0], [0.0, 0.0, 28.2656]], "boundary_at_z_A": 14.13, "symbols": "W W W W Si Si Si Si Si Si Si Si Si Si Si Si Si Si Si Si W W W W W W W W W W W W W W W W W W W W W W W W W W W W W W W W W W W W W W W W W W W W W W W W W W W W Si Si Si Si Si Si Si Si Si Si Si Si Si Si Si Si Si Si Si Si Si Si Si Si Si Si Si Si Si Si Si Si Si Si Si Si Si Si Si Si Si Si Si Si Si Si Si Si Si Si Si Si Si Si Si Si Si Si Si Si Si Si Si Si Si Si Si Si Si Si Si Si Si Si Si Si Si Si Si Si Si Si Si Si Si Si Si Si Si Si Si Si Si Si Cl", "lowest_form_A": [[1.14, 0.5, 0.0], [5.68, 0.5, 0.0], [5.68, 5.01, 0.0], [10.22, 5.01, 0.0], [3.41, 3.99, 1.12], [1.14, 2.72, 1.34], [1.14, 2.72, 26.92], [3.41, 3.99, 27.15], [7.95, 3.99, 1.12], [5.68, 2.72, 1.34], [5.68, 2.72, 26.92], [7.95, 3.99, 27.15], [7.95, 8.51, 1.12], [5.68, 7.23, 1.34], [5.68, 7.23, 26.92], [7.95, 8.51, 27.15], [12.49, 8.51, 1.12], [10.22, 7.23, 1.34], [10.22, 7.23, 26.92], [12.49, 8.51, 27.15], [3.41, 1.68, 2.22], [1.14, 2.81, 4.11], [3.41, 3.94, 6.11], [1.14, 0.56, 8.06], [3.42, 1.7, 10.03], [1.13, 2.87, 11.91], [3.38, 3.97, 14.13], [1.13, 2.87, 16.36], [3.42, 1.7, 18.24], [1.13, 0.56, 20.2], [3.41, 3.94, 22.15], [1.14, 2.81, 24.16], [3.41, 1.68, 26.05], [7.95, 1.68, 2.22], [5.68, 2.81, 4.1], [7.95, 3.94, 6.11], [5.68, 0.56, 8.03], [7.94, 1.7, 10.03], [5.68, 2.81, 11.91], [7.97, 3.97, 14.13], [5.68, 2.81, 16.35], [7.94, 1.7, 18.24], [5.68, 0.56, 20.24], [7.95, 3.94, 22.15], [5.68, 2.81, 24.16], [7.95, 1.68, 26.05], [7.95, 6.19, 2.22], [5.68, 7.32, 4.11], [7.95, 8.46, 6.12], [5.68, 5.08, 8.04], [7.94, 6.22, 10.04], [5.68, 7.3, 11.95], [8.17, 8.44, 14.13], [5.68, 7.3, 16.32], [7.94, 6.22, 18.22], [5.68, 5.08, 20.23], [7.95, 8.46, 22.15], [5.68, 7.32, 24.16], [7.95, 6.19, 26.05], [12.49, 6.19, 2.22], [10.22, 7.32, 4.11], [12.49, 8.46, 6.12], [10.22, 5.08, 8.03], [12.5, 6.22, 10.04], [10.22, 7.32, 11.93], [12.26, 8.44, 14.13], [10.22, 7.32, 16.34], [12.5, 6.22, 18.22], [10.22, 5.08, 20.23], [12.49, 8.46, 22.15], [10.22, 7.32, 24.16], [12.49, 6.19, 26.05], [1.14, 0.54, 2.78], [3.41, 3.94, 3.56], [3.4, 1.68, 4.77], [1.14, 0.55, 5.45], [1.14, 2.82, 6.74], [3.41, 1.68, 7.43], [3.4, 3.96, 8.73], [1.13, 2.8, 9.39], [1.14, 0.59, 10.81], [3.41, 3.95, 11.39], [3.33, 1.73, 12.8], [1.13, 0.59, 17.46], [3.33, 1.73, 15.47], [3.41, 3.95, 16.88], [1.13, 2.8, 18.88], [3.4, 3.96, 19.54], [3.4, 1.68, 20.84], [1.13, 2.82, 21.53], [1.14, 0.55, 22.81], [3.4, 1.68, 23.5], [3.41, 3.94, 24.7], [1.14, 0.54, 25.49], [5.68, 0.54, 2.77], [7.95, 3.94, 3.56], [7.95, 1.68, 4.77], [5.68, 0.55, 5.43], [5.68, 2.82, 6.73], [7.95, 1.68, 7.43], [7.95, 3.96, 8.73], [5.68, 2.82, 9.39], [5.68, 0.55, 10.59], [7.94, 3.95, 11.39], [8.02, 1.73, 12.8], [5.68, 0.52, 13.0], [5.68, 0.52, 15.27], [8.02, 1.73, 15.47], [7.94, 3.95, 16.88], [5.68, 0.55, 17.68], [5.68, 2.82, 18.88], [7.95, 3.96, 19.54], [7.95, 1.68, 20.84], [5.68, 2.82, 21.53], [5.68, 0.55, 22.83], [7.95, 1.68, 23.5], [7.95, 3.94, 24.7], [5.68, 0.54, 25.49], [5.68, 5.06, 2.77], [7.95, 8.46, 3.56], [7.95, 6.2, 4.77], [5.68, 5.06, 5.44], [5.68, 7.34, 6.74], [7.95, 6.2, 7.43], [7.94, 8.48, 8.75], [5.68, 7.36, 9.4], [5.68, 5.09, 10.6], [7.93, 8.49, 11.42], [7.97, 6.26, 12.79], [5.68, 5.0, 13.02], [5.68, 5.0, 15.25], [7.97, 6.26, 15.48], [7.93, 8.49, 16.85], [5.68, 5.09, 17.66], [5.68, 7.36, 18.86], [7.94, 8.48, 19.52], [7.95, 6.2, 20.84], [5.68, 7.34, 21.52], [5.68, 5.06, 22.83], [7.95, 6.2, 23.5], [7.95, 8.46, 24.7], [5.68, 5.06, 25.49], [10.22, 5.05, 2.77], [12.49, 8.46, 3.56], [12.49, 6.2, 4.77], [10.22, 5.06, 5.43], [10.22, 7.34, 6.73], [12.49, 6.2, 7.43], [12.5, 8.48, 8.75], [10.22, 7.33, 9.38], [10.22, 5.05, 10.59], [12.51, 8.49, 11.42], [12.46, 6.26, 12.79], [10.22, 5.01, 13.02], [10.22, 5.01, 15.25], [12.46, 6.26, 15.48], [12.51, 8.49, 16.85], [10.22, 5.05, 17.68], [10.22, 7.33, 18.89], [12.5, 8.48, 19.52], [12.49, 6.2, 20.84], [10.22, 7.34, 21.53], [10.22, 5.06, 22.83], [12.49, 6.2, 23.5], [12.49, 8.46, 24.7], [10.22, 5.05, 25.49], [1.13, -0.28, 14.13]], "top_of_the_easiest_route_A": [[1.14, 0.5, 0.0], [5.68, 0.5, 0.0], [5.68, 5.01, 0.0], [10.22, 5.01, 0.0], [3.41, 3.99, 1.12], [1.14, 2.72, 1.34], [1.14, 2.72, 26.92], [3.41, 3.99, 27.15], [7.95, 3.99, 1.12], [5.68, 2.72, 1.34], [5.68, 2.72, 26.92], [7.95, 3.99, 27.15], [7.95, 8.51, 1.12], [5.68, 7.23, 1.34], [5.68, 7.23, 26.92], [7.95, 8.51, 27.15], [12.49, 8.51, 1.12], [10.22, 7.23, 1.34], [10.22, 7.23, 26.92], [12.49, 8.51, 27.15], [3.4, 1.68, 2.22], [1.13, 2.82, 4.11], [3.4, 3.97, 6.12], [1.13, 0.6, 8.07], [3.4, 1.74, 10.04], [1.09, 2.91, 11.9], [3.41, 3.92, 14.11], [1.14, 2.83, 16.36], [3.43, 1.66, 18.23], [1.14, 0.53, 20.2], [3.41, 3.92, 22.15], [1.14, 2.79, 24.16], [3.41, 1.67, 26.05], [7.94, 1.68, 2.22], [5.67, 2.82, 4.11], [7.94, 3.97, 6.11], [5.67, 0.59, 8.06], [7.93, 1.73, 10.04], [5.71, 2.93, 11.85], [7.98, 3.97, 14.13], [5.7, 2.73, 16.26], [7.94, 1.66, 18.24], [5.68, 0.53, 20.23], [7.95, 3.92, 22.15], [5.68, 2.79, 24.16], [7.95, 1.67, 26.05], [7.94, 6.2, 2.22], [5.67, 7.34, 4.11], [7.94, 8.49, 6.12], [5.67, 5.12, 8.03], [7.93, 6.26, 10.04], [5.66, 7.34, 11.95], [8.22, 8.46, 14.12], [5.67, 7.26, 16.32], [7.94, 6.17, 18.22], [5.68, 5.05, 20.21], [7.95, 8.44, 22.15], [5.68, 7.31, 24.16], [7.95, 6.19, 26.05], [12.49, 6.2, 2.22], [10.21, 7.34, 4.11], [12.48, 8.49, 6.12], [10.21, 5.12, 8.04], [12.49, 6.26, 10.05], [10.21, 7.33, 11.94], [12.39, 8.39, 14.17], [10.23, 7.24, 16.36], [12.51, 6.17, 18.21], [10.23, 5.05, 20.23], [12.5, 8.44, 22.15], [10.22, 7.31, 24.16], [12.49, 6.19, 26.05], [1.13, 0.55, 2.78], [3.4, 3.96, 3.56], [3.4, 1.7, 4.77], [1.13, 0.57, 5.46], [1.13, 2.85, 6.74], [3.4, 1.71, 7.44], [3.39, 4.0, 8.74], [1.12, 2.84, 9.39], [1.11, 0.61, 10.79], [3.4, 3.98, 11.38], [2.98, 1.62, 12.75], [1.15, 0.55, 17.46], [3.27, 1.67, 15.52], [3.43, 3.9, 16.87], [1.14, 2.76, 18.88], [3.41, 3.92, 19.53], [3.41, 1.65, 20.83], [1.14, 2.79, 21.53], [1.14, 0.53, 22.81], [3.41, 1.67, 23.49], [3.41, 3.93, 24.7], [1.14, 0.53, 25.49], [5.67, 0.55, 2.78], [7.94, 3.96, 3.56], [7.94, 1.7, 4.77], [5.67, 0.57, 5.45], [5.67, 2.85, 6.73], [7.94, 1.71, 7.44], [7.94, 3.99, 8.73], [5.67, 2.84, 9.35], [5.67, 0.61, 10.76], [7.94, 4.01, 11.37], [7.98, 1.73, 12.78], [5.89, 0.34, 15.29], [5.22, 1.39, 13.52], [8.1, 1.7, 15.44], [7.94, 3.9, 16.87], [5.68, 0.51, 17.67], [5.69, 2.78, 18.86], [7.96, 3.92, 19.54], [7.96, 1.66, 20.83], [5.68, 2.8, 21.53], [5.68, 0.52, 22.83], [7.95, 1.67, 23.49], [7.95, 3.93, 24.7], [5.68, 0.53, 25.49], [5.67, 5.07, 2.78], [7.94, 8.47, 3.57], [7.94, 6.22, 4.77], [5.67, 5.08, 5.44], [5.67, 7.37, 6.74], [7.94, 6.24, 7.43], [7.94, 8.52, 8.76], [5.67, 7.4, 9.4], [5.67, 5.15, 10.58], [7.97, 8.51, 11.43], [7.98, 6.29, 12.78], [5.68, 5.07, 13.0], [5.7, 4.96, 15.23], [7.99, 6.24, 15.47], [7.95, 8.44, 16.84], [5.69, 5.04, 17.64], [5.69, 7.32, 18.86], [7.95, 8.44, 19.52], [7.95, 6.17, 20.84], [5.68, 7.31, 21.52], [5.68, 5.04, 22.82], [7.95, 6.18, 23.49], [7.95, 8.44, 24.7], [5.68, 5.05, 25.49], [10.22, 5.07, 2.78], [12.49, 8.47, 3.57], [12.48, 6.22, 4.77], [10.21, 5.08, 5.44], [10.21, 7.37, 6.74], [12.48, 6.24, 7.43], [12.48, 8.52, 8.77], [10.21, 7.39, 9.4], [10.21, 5.12, 10.6], [12.44, 8.54, 11.49], [12.45, 6.26, 12.77], [10.2, 5.05, 13.01], [10.22, 4.97, 15.24], [12.47, 6.2, 15.46], [12.53, 8.44, 16.88], [10.23, 5.0, 17.68], [10.23, 7.29, 18.9], [12.51, 8.44, 19.52], [12.5, 6.17, 20.84], [10.22, 7.31, 21.53], [10.22, 5.04, 22.83], [12.5, 6.18, 23.49], [12.49, 8.44, 24.7], [10.22, 5.04, 25.5], [1.16, -0.39, 14.17]]}, "run_times": ["search for forms and paths on the learned potential PET-MAD, 3 runs (167 atoms): 35 to 4,725 s each on 16 vCPUs (AMD EPYC 9755, Intel Xeon).", "r²SCAN relaxations of forms, paths and saddles in the DFT code, 79 runs (80 to 167 atoms): 156 to 3,220 s each on 8 vCPUs (AMD EPYC, AMD EPYC 9755, Intel Xeon, Intel Xeon Platinum 8488C).", "search for forms and paths on the learned potential PET-MAD, 32 runs (80 to 167 atoms): 2 to 3,910 s each on 8 vCPUs (AMD EPYC, AMD EPYC 9755, Intel Xeon).", "r²SCAN relaxations of forms, paths and saddles in the DFT code, 30 runs (167 atoms): 10 to 44 s each on one H100.", "force constants on the learned potential PET-MAD, from which DFT's optimiser starts, 20 runs (167 atoms): 44 to 98 s each on 8 vCPUs (AMD EPYC 9755).", "r²SCAN single point, with a search for lower electronic states, in the DFT code, 9 runs (167 to 168 atoms): 33 to 44 s each on one H100.", "PBEsol stresses of the perfect crystal, for its lattice, in the DFT code (3 atoms): 22 s on 16 vCPUs (AMD EPYC).", "PBEsol single point, with a search for lower electronic states, in the DFT code, 4 runs (167 atoms): 21 to 26 s each on one H100.", "RPBE stresses of the perfect crystal, for its lattice, in the DFT code (3 atoms): 25 s on 16 vCPUs (AMD EPYC).", "RPBE single point, with a search for lower electronic states, in the DFT code, 4 runs (167 atoms): 22 to 33 s each on one H100.", "PBEsol single point, with a search for lower electronic states, in the DFT code (168 atoms): 290 s on 16 vCPUs (AMD EPYC 9R45).", "RPBE single point, with a search for lower electronic states, in the DFT code (168 atoms): 879 s on 16 vCPUs (Intel Xeon).", "r²SCAN single point, with a search for lower electronic states, in the DFT code, 6 runs (80 to 81 atoms): 224 to 698 s each on 8 vCPUs (AMD EPYC, AMD EPYC 9755, Intel Xeon).", "PBEsol single point, with a search for lower electronic states, in the DFT code, 3 runs (80 to 81 atoms): 135 to 168 s each on 8 vCPUs (AMD EPYC, AMD EPYC 9755).", "RPBE single point, with a search for lower electronic states, in the DFT code, 3 runs (80 to 81 atoms): 153 to 192 s each on 8 vCPUs (AMD EPYC)."]}